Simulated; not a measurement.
{"series": "Local modes of N_O–Si_Hf(-1) across hosts", "what_changes": "the host", "about": "These values are gathered from the members' own records, and the series may have further members that aren't given here. A pair of members is compared in the methods that have both. The methods disagree on it if two put it in opposite orders, each by more than any stated margin, and it's otherwise too close to tell if one is within that margin. Signs are counted likewise. A percentage is null where the mean size is within the margin. Agreement between methods doesn't show that they're right.", "quantities": [{"quantity": "the harmonic wavenumber of the highest local vibrational mode of the defect's light atoms and their neighbours, in cm⁻¹", "methods_and_checks": ["Plane-wave PAW DFT in VASP, by finite displacements, in cells of 64 to 224 sites. Each method relaxes the defect itself, on one fixed lattice. A mode counts as local only outside the host's phonon bands, so a defect with none may still vibrate faster than one whose mode lies in a gap between them. Another method's value is for the mode that is highest in r²SCAN, though it may not be that method's own highest. It's r²SCAN's value times their ratio, which may be from a smaller cell or fewer k-points. A small v is a vacancy. For modes of heavier atoms, r²SCAN passed a check against 45 measured lines in semiconductors, with none in an oxide. It found no mode for one. Its harmonic values of the rest were 2.0% off on average and 9% at worst, and its changes between defects in one host were 8% off, with the right sign in 269 of the 270 that were over 3%. HSE06 was about 2% off, and PBEsol and RPBE 3 to 4% too low."], "members": [{"member": "Hf₀.₅Zr₀.₅O₂ in hafnia's polar orthorhombic form, with Hf and Zr in alternate (001) planes", "note": "In r²SCAN it lies 28% above the host's phonon bands. The light atom with the largest share is N (59%), which is nearest to Si at 1.67 Å and Zr at 2.21 Å.", "r²SCAN": 1004.0, "HSE06": 1007.0, "PBEsol": 976.0, "RPBE": 992.0}, {"member": "monoclinic HfO₂", "note": "In r²SCAN it lies 6% above the host's phonon bands. The light atom with the largest share is Si (27%), which is nearest to O at 1.66 Å and O at 1.68 Å.", "r²SCAN": 873.0, "HSE06": 882.0, "PBEsol": 842.0, "RPBE": 836.0}, {"member": "polar orthorhombic HfO₂", "note": "In r²SCAN it lies 12% above the host's phonon bands. The light atom with the largest share is N (33%), which is nearest to Si at 1.76 Å and Hf at 2.16 Å. Its form may be metastable in r²SCAN.", "r²SCAN": 883.0, "HSE06": 888.0, "PBEsol": 850.0, "RPBE": 858.0}], "agreement": {"margin": 10.0, "all methods": {"on_each_member's_sign": {"agree": 3, "disagree": 0}, "on_each_pair's_order": {"agree": 2, "disagree": 0, "too_close_to_tell": 1}}, "HSE06 against r²SCAN": {"on_each_member's_sign": {"agree": 3, "disagree": 0}, "on_each_pair's_order": {"agree": 2, "disagree": 0, "too_close_to_tell": 1}, "mean_difference": 5.67, "mean_absolute_difference_as_percent_of_the_mean_size": 0.6, "mean_absolute_difference_in_changes_between_members_as_percent_of_their_mean_size": 4.6}, "PBEsol against r²SCAN": {"on_each_member's_sign": {"agree": 3, "disagree": 0}, "on_each_pair's_order": {"agree": 2, "disagree": 0, "too_close_to_tell": 1}, "mean_difference": -30.7, "mean_absolute_difference_as_percent_of_the_mean_size": 3.3, "mean_absolute_difference_in_changes_between_members_as_percent_of_their_mean_size": 3.8}, "RPBE against r²SCAN": {"on_each_member's_sign": {"agree": 3, "disagree": 0}, "on_each_pair's_order": {"agree": 2, "disagree": 0, "too_close_to_tell": 1}, "mean_difference": -24.7, "mean_absolute_difference_as_percent_of_the_mean_size": 2.7, "mean_absolute_difference_in_changes_between_members_as_percent_of_their_mean_size": 19.1}}}]}